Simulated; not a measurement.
{"series": "Substitutional Ge at the ⟨100⟩ edge dislocation in bcc elements", "what_changes": "the host", "about": "These values are gathered from the members' own records, and the series may have further members that aren't given here. A pair of members is compared in the methods that have both. The methods disagree on it if two put it in opposite orders, each by more than any stated margin, and it's otherwise too close to tell if one is within that margin. Signs are counted likewise. A percentage is null where the mean size is within the margin. Agreement between methods doesn't show that they're right.", "quantities": [{"quantity": "the binding energy at the best place found, in eV (positive for attraction)", "methods_and_checks": ["Plane-wave PAW DFT, on periodic arrays of dislocations 1 to 4 nm apart. PBEsol relaxed the structures, or RPBE those of Fe, Co and Ni, and the other methods are single points. This kind of calculation narrowly missed its check against measurements. r²SCAN gave 9 of 13 bindings within a factor of 1.5 (median error 18%), while H in Al, N in Fe, O in Ta and Ag in Al were 36 to 70% too weak. Differences between like cases had 13 of 16 signs right, but a median error of 53%, where 50% was allowed. That covers only the hosts Al, Fe, Ni, Cu, Ag, Ta and W."], "members": [{"member": "Mo", "PBEsol": 1.51, "r²SCAN": 1.62, "RPBE": 1.45}, {"member": "Ta", "PBEsol": 1.84, "r²SCAN": 1.94, "RPBE": 1.77}, {"member": "W", "PBEsol": 2.06, "r²SCAN": 2.23, "RPBE": 1.99}], "agreement": {"margin": 0.03, "all methods": {"on_each_member's_sign": {"agree": 3, "disagree": 0}, "on_each_pair's_order": {"agree": 3, "disagree": 0}}, "r²SCAN against PBEsol": {"on_each_member's_sign": {"agree": 3, "disagree": 0}, "on_each_pair's_order": {"agree": 3, "disagree": 0}, "mean_difference": 0.127, "mean_absolute_difference_as_percent_of_the_mean_size": 7.0, "mean_absolute_difference_in_changes_between_members_as_percent_of_their_mean_size": 12.7}, "RPBE against PBEsol": {"on_each_member's_sign": {"agree": 3, "disagree": 0}, "on_each_pair's_order": {"agree": 3, "disagree": 0}, "mean_difference": -0.0667, "mean_absolute_difference_as_percent_of_the_mean_size": 3.7, "mean_absolute_difference_in_changes_between_members_as_percent_of_their_mean_size": 1.8}}}]}